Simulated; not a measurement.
{"formula": "LaYV2O8", "space_group": "I-4m2", "property": "effective masses", "method": {"name": "r²SCAN without spin–orbit coupling or phonons, as the bare bands' conductivity masses, averaged over each edge's carriers at 300 K", "program": "The DFT code and BoltzTraP2 26.3.1", "known_error": "In our tests against HSE06 with spin–orbit coupling, r²SCAN's mean masses were 8% off for the electrons of 12 semiconductors and 13% off for the holes of nine, which were mostly too light."}, "notes": ["A carrier's mass is the harmonic mean over directions.", "The distance to the next band is the least at one k-point, among the states within 0.1 eV of the edge.", "Coordinates of k are in the reciprocal axes of the conventional cell.", "The remaining notes are on the crystal's structure and ground state.", "In our tests on thirteen oxides of pentavalent V, the gap in r²SCAN was from 13% narrower than the measured one to 30% wider, and more often wider."], "values": {"electron_mass_mₑ": 1.3, "electron_masses_by_direction_mₑ": {"in the ab plane": 1.4, "along c": 1.1}, "electron_density_of_states_mass_mₑ": 1.3, "effective_density_of_conduction_states_at_300_K_per_cm3": 3.5e+19, "conduction_bottom_at": "Γ", "distance_to_the_next_conduction_band_eV": 0.64, "hole_mass_mₑ": 2.8, "hole_masses_by_direction_mₑ": {"in the ab plane": 2.4, "along c": 4.5}, "hole_density_of_states_mass_mₑ": 11, "effective_density_of_valence_states_at_300_K_per_cm3": 9.6e+20, "valence_top_at": "zone-boundary point k = (0.5, 0, 0.5)", "distance_to_the_next_valence_band_eV": 0.0}, "structure": {"cell": {"a": 7.304, "c": 6.412}, "sites": [["La", "2a", 0, 0, 0], ["Y", "2c", 0, 0.5, 0.25], ["V", "2b", 0, 0, 0.5], ["V", "2d", 0, 0.5, 0.75], ["O", "8i", 0.1848, 0, 0.6645], ["O", "8i", 0.3242, 0, 0.0747]], "relaxed_in": "r²SCAN", "starting_structure": "a guess, made by putting other elements into another crystal's structure, and relaxing or resizing it with learned potentials"}, "ground_state": {"method": "r²SCAN", "program": "dft", "energy_above_hull_meV_per_atom": 18, "magnetic_order": "none"}, "notes_on_the_results": {"notes": ["The valence band comes within 0.02 eV of its top at Γ too."]}, "run_times": {"this_property": ["r²SCAN single point with band energies, 2 runs (12 atoms, 4×4×4 k-mesh): 16 s (bands at 40 k-points) and 20 s (bands at 73 k-points) on 4 vCPUs (AMD EPYC).", "r²SCAN single point with band energies, 4 runs (12 atoms, 4×4×4 k-mesh): from 11 s to 18 s (both of those: bands at 320 k-points) on 16 vCPUs (AMD EPYC), summing to 56 s.", "BoltzTraP2, band interpolation and Boltzmann transport (12 atoms, 7 bands, 561 irreducible k-points): 22 s on 4 vCPUs (Intel Xeon).", "Together these used 19 vCPU-minutes."]}}